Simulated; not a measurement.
{"series": "Interstitials diffusing along the coincidence interface of B20 CoSi(001) with two sheets of graphene", "what_changes": "the moving element", "about": "These values are gathered from the members' own records, and the series may have further members that aren't given here. A pair of members is compared in the methods that have both. The methods disagree on it if two put it in opposite orders, each by more than any stated margin, and it's otherwise too close to tell if one is within that margin. Signs are counted likewise. A percentage is null where the mean size is within the margin. Agreement between methods doesn't show that they're right.", "quantities": [{"quantity": "migration barrier in the easiest direction, in eV", "methods_and_checks": ["r²SCAN+rVV10 forms and saddles in the DFT code, from a learned potential's search, with the other methods as single points on those structures, scaled to their own lattices. They're at 0 K, with one defect in a small periodic cell. Each migration barrier counts from the lowest state in its own cell, so an interface that binds the mover can have a higher one than the crystal and still carry more. A migration barrier leaves out the cost of forming the defect. Antisites weren't sought beside a guest, while one of the host's own defects stands for any small group that was found with that atom less or more. Guests weren't tried inside the liner or cap. This sort missed its lab check, of activation energies along wires' interfaces. Differences between liners or caps were off by 0.39 eV, or 128% of their measured size. Real liners and caps are often amorphous, and ours are crystals."], "members": [{"member": "C as an interstitial", "note": "For C as an interstitial, at the interface: in r²SCAN+rVV10, the cell without the defect is magnetic, which may be an artefact. For C as an interstitial, at the interface: the final single point at its lowest form is magnetic, which lowers it by 0.74 eV in r²SCAN+rVV10, and it wasn't relaxed in that state. For C as an interstitial, at the interface: the final single point at its highest point along [100] is magnetic, which lowers it by 0.65 eV in r²SCAN+rVV10, and it wasn't relaxed in that state. r²SCAN gives CoSi moments here that are probably that functional's error, and which have moved its values at such interfaces by up to about 30%. So the other methods are the better guide.", "r²SCAN+rVV10": 0.89, "rev-vdW-DF2": 0.65, "RPBE+D4": 0.8}, {"member": "O as an interstitial", "note": "For O as an interstitial, at the interface: in r²SCAN+rVV10, the cell without the defect is magnetic, which may be an artefact. For O as an interstitial, at the interface: the final single point at its lowest form is magnetic, which lowers it by 0.88 eV in r²SCAN+rVV10, and it wasn't relaxed in that state. For O as an interstitial, at the interface: the final single point at its highest point along [010] is magnetic, which lowers it by 0.82 eV in r²SCAN+rVV10, and it wasn't relaxed in that state. r²SCAN gives CoSi moments here that are probably that functional's error, and which have moved its values at such interfaces by up to about 30%. So the other methods are the better guide.", "r²SCAN+rVV10": 1.15, "rev-vdW-DF2": 0.95, "RPBE+D4": 0.96}, {"member": "the Si interstitial", "note": "At the interface its lowest form is Si on Co and what that has displaced, which in r²SCAN+rVV10 is 0.10 eV under the lowest listed one with no antisite. In the perfect crystal its lowest form is Si on Co and what that has displaced, which in r²SCAN+rVV10 is 0.56 eV under the lowest listed one with no antisite. For the Si interstitial, at the interface: its lowest form has an atom on another element's site, and might come apart. For the Si interstitial, at the interface: in r²SCAN+rVV10, the cell without the defect is magnetic, which may be an artefact. For the Si interstitial, at the interface: the final single point at its lowest form is magnetic, which lowers it by 0.54 eV in r²SCAN+rVV10, and it wasn't relaxed in that state. For the Si interstitial, at the interface: in RPBE+D4, the point that the search took for its top along [010] lies under its lowest form or another point of that route, so no barrier is given, nor any value that this route might decide. For the Si interstitial, at the interface: the final single point at its highest point along [010] is magnetic, which lowers it by 0.64 eV in r²SCAN+rVV10, and it wasn't relaxed in that state. r²SCAN gives CoSi moments here that are probably that functional's error, and which have moved its values at such interfaces by up to about 30%. So the other methods are the better guide.", "r²SCAN+rVV10": 0.66, "rev-vdW-DF2": 0.62}, {"member": "the Co interstitial", "note": "For the Co interstitial, at the interface: in r²SCAN+rVV10, the cell without the defect is magnetic, which may be an artefact. For the Co interstitial, at the interface: in RPBE+D4, the program warns that its dispersion energy at its lowest form may not compare with other structures'. For the Co interstitial, at the interface: the final single point at its lowest form is magnetic, which lowers it by 0.92 eV in r²SCAN+rVV10, and it wasn't relaxed in that state. For the Co interstitial, at the interface: in RPBE+D4, the program warns that its dispersion energy at its highest point along [010] may not compare with other structures'. For the Co interstitial, at the interface: the final single point at its highest point along [010] is magnetic, which lowers it by 1.19 eV in r²SCAN+rVV10, and it wasn't relaxed in that state. For the Co interstitial, at the interface: the final single points moved its barrier along [010] by -0.28 eV, or 27%, so another route might be lower at their settings. r²SCAN gives CoSi moments here that are probably that functional's error, and which have moved its values at such interfaces by up to about 30%. So the other methods are the better guide.", "r²SCAN+rVV10": 0.76, "rev-vdW-DF2": 0.86, "RPBE+D4": 0.6}], "agreement": {"margin": 0.05, "all methods": {"on_each_member's_sign": {"agree": 4, "disagree": 0}, "on_each_pair's_order": {"agree": 4, "disagree": 1, "too_close_to_tell": 1}}, "rev-vdW-DF2 against r²SCAN+rVV10": {"on_each_member's_sign": {"agree": 4, "disagree": 0}, "on_each_pair's_order": {"agree": 4, "disagree": 1, "too_close_to_tell": 1}, "mean_difference": -0.095, "mean_absolute_difference_as_percent_of_the_mean_size": 16.8, "mean_absolute_difference_in_changes_between_members_as_percent_of_their_mean_size": 73.8}, "RPBE+D4 against r²SCAN+rVV10": {"on_each_member's_sign": {"agree": 3, "disagree": 0}, "on_each_pair's_order": {"agree": 3, "disagree": 0}, "mean_difference": -0.147, "mean_absolute_difference_as_percent_of_the_mean_size": 15.7, "mean_absolute_difference_in_changes_between_members_as_percent_of_their_mean_size": 25.6}}}, {"quantity": "segregation energy of the lowest state, in eV (negative where it's bound)", "methods_and_checks": [{"for": ["C as an interstitial", "O as an interstitial"], "about": "r²SCAN+rVV10 forms and saddles in the DFT code, from a learned potential's search, with the other methods as single points on those structures, scaled to their own lattices. They're at 0 K, with one defect in a small periodic cell. Each migration barrier counts from the lowest state in its own cell, so an interface that binds the mover can have a higher one than the crystal and still carry more. A migration barrier leaves out the cost of forming the defect. Antisites weren't sought beside a guest, while one of the host's own defects stands for any small group that was found with that atom less or more. Guests weren't tried inside the liner or cap. This sort missed its lab check, of activation energies along wires' interfaces. Differences between liners or caps were off by 0.39 eV, or 128% of their measured size. Real liners and caps are often amorphous, and ours are crystals."}, {"for": ["the Si interstitial", "the Co interstitial"], "about": "r²SCAN+rVV10 forms and saddles in the DFT code, from a learned potential's search, with the other methods as single points on those structures, scaled to their own lattices. They're at 0 K, with one defect in a small periodic cell. Each migration barrier counts from the lowest state in its own cell, so an interface that binds the mover can have a higher one than the crystal and still carry more. A migration barrier leaves out the cost of forming the defect. Antisites weren't sought beside a guest, while one of the host's own defects stands for any small group that was found with that atom less or more. Guests weren't tried inside the liner or cap. This sort missed its lab check, of activation energies along wires' interfaces. Differences between liners or caps were off by 0.39 eV, or 128% of their measured size. Real liners and caps are often amorphous, and ours are crystals. The perfect crystal's energy, from which a segregation energy counts, is corrected to a cell of 432 sites, by r²SCAN's change there, in every method. "}], "members": [{"member": "C as an interstitial", "note": "For C as an interstitial, at the interface: in r²SCAN+rVV10, the cell without the defect is magnetic, which may be an artefact. For C as an interstitial, at the interface: the final single point at its lowest form is magnetic, which lowers it by 0.74 eV in r²SCAN+rVV10, and it wasn't relaxed in that state. For C as an interstitial, at the interface: the final single point at its highest point along [100] is magnetic, which lowers it by 0.65 eV in r²SCAN+rVV10, and it wasn't relaxed in that state. r²SCAN gives CoSi moments here that are probably that functional's error, and which have moved its values at such interfaces by up to about 30%. So the other methods are the better guide.", "r²SCAN+rVV10": -2.63, "rev-vdW-DF2": -2.34, "RPBE+D4": -2.53}, {"member": "O as an interstitial", "note": "For O as an interstitial, at the interface: in r²SCAN+rVV10, the cell without the defect is magnetic, which may be an artefact. For O as an interstitial, at the interface: the final single point at its lowest form is magnetic, which lowers it by 0.88 eV in r²SCAN+rVV10, and it wasn't relaxed in that state. For O as an interstitial, at the interface: the final single point at its highest point along [010] is magnetic, which lowers it by 0.82 eV in r²SCAN+rVV10, and it wasn't relaxed in that state. For O as an interstitial, in the perfect crystal: the final single point at its lowest form is magnetic, which lowers it by 0.09 eV in r²SCAN+rVV10, and it wasn't relaxed in that state. r²SCAN gives CoSi moments here that are probably that functional's error, and which have moved its values at such interfaces by up to about 30%. So the other methods are the better guide.", "r²SCAN+rVV10": -3.76, "rev-vdW-DF2": -3.44, "RPBE+D4": -4.01}, {"member": "the Si interstitial", "note": "At the interface its lowest form is Si on Co and what that has displaced, which in r²SCAN+rVV10 is 0.10 eV under the lowest listed one with no antisite. In the perfect crystal its lowest form is Si on Co and what that has displaced, which in r²SCAN+rVV10 is 0.56 eV under the lowest listed one with no antisite. For the Si interstitial, at the interface: its lowest form has an atom on another element's site, and might come apart. For the Si interstitial, at the interface: in r²SCAN+rVV10, the cell without the defect is magnetic, which may be an artefact. For the Si interstitial, at the interface: the final single point at its lowest form is magnetic, which lowers it by 0.54 eV in r²SCAN+rVV10, and it wasn't relaxed in that state. For the Si interstitial, at the interface: in RPBE+D4, the point that the search took for its top along [010] lies under its lowest form or another point of that route, so no barrier is given, nor any value that this route might decide. For the Si interstitial, at the interface: the final single point at its highest point along [010] is magnetic, which lowers it by 0.64 eV in r²SCAN+rVV10, and it wasn't relaxed in that state. For the Si interstitial, in the perfect crystal: its lowest form has an atom on another element's site, and might come apart. r²SCAN gives CoSi moments here that are probably that functional's error, and which have moved its values at such interfaces by up to about 30%. So the other methods are the better guide.", "r²SCAN+rVV10": -4.62, "rev-vdW-DF2": -4.38, "RPBE+D4": -4.91}, {"member": "the Co interstitial", "note": "For the Co interstitial, at the interface: in r²SCAN+rVV10, the cell without the defect is magnetic, which may be an artefact. For the Co interstitial, at the interface: in RPBE+D4, the program warns that its dispersion energy at its lowest form may not compare with other structures'. For the Co interstitial, at the interface: the final single point at its lowest form is magnetic, which lowers it by 0.92 eV in r²SCAN+rVV10, and it wasn't relaxed in that state. For the Co interstitial, at the interface: in RPBE+D4, the program warns that its dispersion energy at its highest point along [010] may not compare with other structures'. For the Co interstitial, at the interface: the final single point at its highest point along [010] is magnetic, which lowers it by 1.19 eV in r²SCAN+rVV10, and it wasn't relaxed in that state. For the Co interstitial, at the interface: the final single points moved its barrier along [010] by -0.28 eV, or 27%, so another route might be lower at their settings. For the Co interstitial, in the perfect crystal: the final single point at its lowest form is magnetic, which lowers it by 0.38 eV in r²SCAN+rVV10, 0.07 eV in rev-vdW-DF2 and 0.10 eV in RPBE+D4, and it wasn't relaxed in that state. For the Co interstitial, in the perfect crystal: the final single point at its highest point in any direction is magnetic, which lowers it by 0.29 eV in r²SCAN+rVV10 and 0.07 eV in RPBE+D4, and it wasn't relaxed in that state. r²SCAN gives CoSi moments here that are probably that functional's error, and which have moved its values at such interfaces by up to about 30%. So the other methods are the better guide. In the perfect crystal's larger cell, r²SCAN's final single point has forces of up to 0.58 eV/Å, so that form may lie somewhat lower.", "r²SCAN+rVV10": -4.18, "rev-vdW-DF2": -3.78, "RPBE+D4": -4.24}], "agreement": {"margin": 0.05, "all methods": {"on_each_member's_sign": {"agree": 4, "disagree": 0}, "on_each_pair's_order": {"agree": 6, "disagree": 0}}, "rev-vdW-DF2 against r²SCAN+rVV10": {"on_each_member's_sign": {"agree": 4, "disagree": 0}, "on_each_pair's_order": {"agree": 6, "disagree": 0}, "mean_difference": 0.312, "mean_absolute_difference_as_percent_of_the_mean_size": 8.2, "mean_absolute_difference_in_changes_between_members_as_percent_of_their_mean_size": 8.0}, "RPBE+D4 against r²SCAN+rVV10": {"on_each_member's_sign": {"agree": 4, "disagree": 0}, "on_each_pair's_order": {"agree": 6, "disagree": 0}, "mean_difference": -0.125, "mean_absolute_difference_as_percent_of_the_mean_size": 4.6, "mean_absolute_difference_in_changes_between_members_as_percent_of_their_mean_size": 21.3}}}, {"quantity": "migration barrier in the easiest direction less the perfect crystal's, in eV", "methods_and_checks": ["r²SCAN+rVV10 forms and saddles in the DFT code, from a learned potential's search, with the other methods as single points on those structures, scaled to their own lattices. They're at 0 K, with one defect in a small periodic cell. Each migration barrier counts from the lowest state in its own cell, so an interface that binds the mover can have a higher one than the crystal and still carry more. A migration barrier leaves out the cost of forming the defect. Antisites weren't sought beside a guest, while one of the host's own defects stands for any small group that was found with that atom less or more. Guests weren't tried inside the liner or cap. This sort missed its lab check, of activation energies along wires' interfaces. Differences between liners or caps were off by 0.39 eV, or 128% of their measured size. Real liners and caps are often amorphous, and ours are crystals."], "members": [{"member": "C as an interstitial", "note": "For C as an interstitial, at the interface: in r²SCAN+rVV10, the cell without the defect is magnetic, which may be an artefact. For C as an interstitial, at the interface: the final single point at its lowest form is magnetic, which lowers it by 0.74 eV in r²SCAN+rVV10, and it wasn't relaxed in that state. For C as an interstitial, at the interface: the final single point at its highest point along [100] is magnetic, which lowers it by 0.65 eV in r²SCAN+rVV10, and it wasn't relaxed in that state. r²SCAN gives CoSi moments here that are probably that functional's error, and which have moved its values at such interfaces by up to about 30%. So the other methods are the better guide.", "r²SCAN+rVV10": 0.28, "rev-vdW-DF2": 0.12, "RPBE+D4": 0.13}, {"member": "O as an interstitial", "note": "For O as an interstitial, at the interface: in r²SCAN+rVV10, the cell without the defect is magnetic, which may be an artefact. For O as an interstitial, at the interface: the final single point at its lowest form is magnetic, which lowers it by 0.88 eV in r²SCAN+rVV10, and it wasn't relaxed in that state. For O as an interstitial, at the interface: the final single point at its highest point along [010] is magnetic, which lowers it by 0.82 eV in r²SCAN+rVV10, and it wasn't relaxed in that state. For O as an interstitial, in the perfect crystal: the final single point at its lowest form is magnetic, which lowers it by 0.09 eV in r²SCAN+rVV10, and it wasn't relaxed in that state. r²SCAN gives CoSi moments here that are probably that functional's error, and which have moved its values at such interfaces by up to about 30%. So the other methods are the better guide.", "r²SCAN+rVV10": 0.02, "rev-vdW-DF2": 0.0, "RPBE+D4": -0.05}, {"member": "the Si interstitial", "note": "At the interface its lowest form is Si on Co and what that has displaced, which in r²SCAN+rVV10 is 0.10 eV under the lowest listed one with no antisite. In the perfect crystal its lowest form is Si on Co and what that has displaced, which in r²SCAN+rVV10 is 0.56 eV under the lowest listed one with no antisite. For the Si interstitial, at the interface: its lowest form has an atom on another element's site, and might come apart. For the Si interstitial, at the interface: in r²SCAN+rVV10, the cell without the defect is magnetic, which may be an artefact. For the Si interstitial, at the interface: the final single point at its lowest form is magnetic, which lowers it by 0.54 eV in r²SCAN+rVV10, and it wasn't relaxed in that state. For the Si interstitial, at the interface: in RPBE+D4, the point that the search took for its top along [010] lies under its lowest form or another point of that route, so no barrier is given, nor any value that this route might decide. For the Si interstitial, at the interface: the final single point at its highest point along [010] is magnetic, which lowers it by 0.64 eV in r²SCAN+rVV10, and it wasn't relaxed in that state. For the Si interstitial, in the perfect crystal: its lowest form has an atom on another element's site, and might come apart. r²SCAN gives CoSi moments here that are probably that functional's error, and which have moved its values at such interfaces by up to about 30%. So the other methods are the better guide.", "r²SCAN+rVV10": -0.15, "rev-vdW-DF2": -0.11}, {"member": "the Co interstitial", "note": "For the Co interstitial, at the interface: in r²SCAN+rVV10, the cell without the defect is magnetic, which may be an artefact. For the Co interstitial, at the interface: in RPBE+D4, the program warns that its dispersion energy at its lowest form may not compare with other structures'. For the Co interstitial, at the interface: the final single point at its lowest form is magnetic, which lowers it by 0.92 eV in r²SCAN+rVV10, and it wasn't relaxed in that state. For the Co interstitial, at the interface: in RPBE+D4, the program warns that its dispersion energy at its highest point along [010] may not compare with other structures'. For the Co interstitial, at the interface: the final single point at its highest point along [010] is magnetic, which lowers it by 1.19 eV in r²SCAN+rVV10, and it wasn't relaxed in that state. For the Co interstitial, at the interface: the final single points moved its barrier along [010] by -0.28 eV, or 27%, so another route might be lower at their settings. For the Co interstitial, in the perfect crystal: the final single point at its lowest form is magnetic, which lowers it by 0.38 eV in r²SCAN+rVV10, 0.07 eV in rev-vdW-DF2 and 0.10 eV in RPBE+D4, and it wasn't relaxed in that state. For the Co interstitial, in the perfect crystal: the final single point at its highest point in any direction is magnetic, which lowers it by 0.29 eV in r²SCAN+rVV10 and 0.07 eV in RPBE+D4, and it wasn't relaxed in that state. r²SCAN gives CoSi moments here that are probably that functional's error, and which have moved its values at such interfaces by up to about 30%. So the other methods are the better guide. In the perfect crystal's larger cell, r²SCAN's final single point has forces of up to 0.58 eV/Å, so that form may lie somewhat lower.", "r²SCAN+rVV10": -0.65, "rev-vdW-DF2": -0.36, "RPBE+D4": -0.72}], "agreement": {"margin": 0.05, "all methods": {"on_each_member's_sign": {"agree": 3, "disagree": 0, "too_close_to_tell": 1}, "on_each_pair's_order": {"agree": 6, "disagree": 0}}, "rev-vdW-DF2 against r²SCAN+rVV10": {"on_each_member's_sign": {"agree": 3, "disagree": 0, "too_close_to_tell": 1}, "on_each_pair's_order": {"agree": 6, "disagree": 0}, "mean_difference": 0.0375, "mean_absolute_difference_as_percent_of_the_mean_size": 46.4, "mean_absolute_difference_in_changes_between_members_as_percent_of_their_mean_size": 47.6}, "RPBE+D4 against r²SCAN+rVV10": {"on_each_member's_sign": {"agree": 2, "disagree": 0, "too_close_to_tell": 1}, "on_each_pair's_order": {"agree": 3, "disagree": 0}, "mean_difference": -0.0967, "mean_absolute_difference_as_percent_of_the_mean_size": 30.5, "mean_absolute_difference_in_changes_between_members_as_percent_of_their_mean_size": 8.6}}}, {"quantity": "activation energy of that mover's dilute flux in the easiest direction less the perfect crystal's, in eV (with the segregation energy counted)", "methods_and_checks": [{"for": ["C as an interstitial", "O as an interstitial"], "about": "r²SCAN+rVV10 forms and saddles in the DFT code, from a learned potential's search, with the other methods as single points on those structures, scaled to their own lattices. They're at 0 K, with one defect in a small periodic cell. Each migration barrier counts from the lowest state in its own cell, so an interface that binds the mover can have a higher one than the crystal and still carry more. A migration barrier leaves out the cost of forming the defect. Antisites weren't sought beside a guest, while one of the host's own defects stands for any small group that was found with that atom less or more. Guests weren't tried inside the liner or cap. This sort missed its lab check, of activation energies along wires' interfaces. Differences between liners or caps were off by 0.39 eV, or 128% of their measured size. Real liners and caps are often amorphous, and ours are crystals."}, {"for": ["the Si interstitial", "the Co interstitial"], "about": "r²SCAN+rVV10 forms and saddles in the DFT code, from a learned potential's search, with the other methods as single points on those structures, scaled to their own lattices. They're at 0 K, with one defect in a small periodic cell. Each migration barrier counts from the lowest state in its own cell, so an interface that binds the mover can have a higher one than the crystal and still carry more. A migration barrier leaves out the cost of forming the defect. Antisites weren't sought beside a guest, while one of the host's own defects stands for any small group that was found with that atom less or more. Guests weren't tried inside the liner or cap. This sort missed its lab check, of activation energies along wires' interfaces. Differences between liners or caps were off by 0.39 eV, or 128% of their measured size. Real liners and caps are often amorphous, and ours are crystals. The perfect crystal's energy, from which a segregation energy counts, is corrected to a cell of 432 sites, by r²SCAN's change there, in every method. "}], "members": [{"member": "C as an interstitial", "note": "For C as an interstitial, at the interface: in r²SCAN+rVV10, the cell without the defect is magnetic, which may be an artefact. For C as an interstitial, at the interface: the final single point at its lowest form is magnetic, which lowers it by 0.74 eV in r²SCAN+rVV10, and it wasn't relaxed in that state. For C as an interstitial, at the interface: the final single point at its highest point along [100] is magnetic, which lowers it by 0.65 eV in r²SCAN+rVV10, and it wasn't relaxed in that state. r²SCAN gives CoSi moments here that are probably that functional's error, and which have moved its values at such interfaces by up to about 30%. So the other methods are the better guide.", "r²SCAN+rVV10": -2.35, "rev-vdW-DF2": -2.22, "RPBE+D4": -2.4}, {"member": "O as an interstitial", "note": "For O as an interstitial, at the interface: in r²SCAN+rVV10, the cell without the defect is magnetic, which may be an artefact. For O as an interstitial, at the interface: the final single point at its lowest form is magnetic, which lowers it by 0.88 eV in r²SCAN+rVV10, and it wasn't relaxed in that state. For O as an interstitial, at the interface: the final single point at its highest point along [010] is magnetic, which lowers it by 0.82 eV in r²SCAN+rVV10, and it wasn't relaxed in that state. For O as an interstitial, in the perfect crystal: the final single point at its lowest form is magnetic, which lowers it by 0.09 eV in r²SCAN+rVV10, and it wasn't relaxed in that state. r²SCAN gives CoSi moments here that are probably that functional's error, and which have moved its values at such interfaces by up to about 30%. So the other methods are the better guide.", "r²SCAN+rVV10": -3.74, "rev-vdW-DF2": -3.44, "RPBE+D4": -4.06}, {"member": "the Si interstitial", "note": "At the interface its lowest form is Si on Co and what that has displaced, which in r²SCAN+rVV10 is 0.10 eV under the lowest listed one with no antisite. In the perfect crystal its lowest form is Si on Co and what that has displaced, which in r²SCAN+rVV10 is 0.56 eV under the lowest listed one with no antisite. For the Si interstitial, at the interface: its lowest form has an atom on another element's site, and might come apart. For the Si interstitial, at the interface: in r²SCAN+rVV10, the cell without the defect is magnetic, which may be an artefact. For the Si interstitial, at the interface: the final single point at its lowest form is magnetic, which lowers it by 0.54 eV in r²SCAN+rVV10, and it wasn't relaxed in that state. For the Si interstitial, at the interface: in RPBE+D4, the point that the search took for its top along [010] lies under its lowest form or another point of that route, so no barrier is given, nor any value that this route might decide. For the Si interstitial, at the interface: the final single point at its highest point along [010] is magnetic, which lowers it by 0.64 eV in r²SCAN+rVV10, and it wasn't relaxed in that state. For the Si interstitial, in the perfect crystal: its lowest form has an atom on another element's site, and might come apart. r²SCAN gives CoSi moments here that are probably that functional's error, and which have moved its values at such interfaces by up to about 30%. So the other methods are the better guide.", "r²SCAN+rVV10": -4.77, "rev-vdW-DF2": -4.49}, {"member": "the Co interstitial", "note": "For the Co interstitial, at the interface: in r²SCAN+rVV10, the cell without the defect is magnetic, which may be an artefact. For the Co interstitial, at the interface: in RPBE+D4, the program warns that its dispersion energy at its lowest form may not compare with other structures'. For the Co interstitial, at the interface: the final single point at its lowest form is magnetic, which lowers it by 0.92 eV in r²SCAN+rVV10, and it wasn't relaxed in that state. For the Co interstitial, at the interface: in RPBE+D4, the program warns that its dispersion energy at its highest point along [010] may not compare with other structures'. For the Co interstitial, at the interface: the final single point at its highest point along [010] is magnetic, which lowers it by 1.19 eV in r²SCAN+rVV10, and it wasn't relaxed in that state. For the Co interstitial, at the interface: the final single points moved its barrier along [010] by -0.28 eV, or 27%, so another route might be lower at their settings. For the Co interstitial, in the perfect crystal: the final single point at its lowest form is magnetic, which lowers it by 0.38 eV in r²SCAN+rVV10, 0.07 eV in rev-vdW-DF2 and 0.10 eV in RPBE+D4, and it wasn't relaxed in that state. For the Co interstitial, in the perfect crystal: the final single point at its highest point in any direction is magnetic, which lowers it by 0.29 eV in r²SCAN+rVV10 and 0.07 eV in RPBE+D4, and it wasn't relaxed in that state. r²SCAN gives CoSi moments here that are probably that functional's error, and which have moved its values at such interfaces by up to about 30%. So the other methods are the better guide. In the perfect crystal's larger cell, r²SCAN's final single point has forces of up to 0.58 eV/Å, so that form may lie somewhat lower.", "r²SCAN+rVV10": -4.82, "rev-vdW-DF2": -4.13, "RPBE+D4": -4.97}], "agreement": {"margin": 0.05, "all methods": {"on_each_member's_sign": {"agree": 4, "disagree": 0}, "on_each_pair's_order": {"agree": 5, "disagree": 0, "too_close_to_tell": 1}}, "rev-vdW-DF2 against r²SCAN+rVV10": {"on_each_member's_sign": {"agree": 4, "disagree": 0}, "on_each_pair's_order": {"agree": 5, "disagree": 0, "too_close_to_tell": 1}, "mean_difference": 0.35, "mean_absolute_difference_as_percent_of_the_mean_size": 8.9, "mean_absolute_difference_in_changes_between_members_as_percent_of_their_mean_size": 20.1}, "RPBE+D4 against r²SCAN+rVV10": {"on_each_member's_sign": {"agree": 3, "disagree": 0}, "on_each_pair's_order": {"agree": 3, "disagree": 0}, "mean_difference": -0.173, "mean_absolute_difference_as_percent_of_the_mean_size": 4.8, "mean_absolute_difference_in_changes_between_members_as_percent_of_their_mean_size": 10.9}}}]}